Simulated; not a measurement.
{"formula": "Li2ZnH4", "space_group": "Pnma", "property": "Bader charges", "method": {"name": "r²SCAN, with Bader's analysis of the density", "program": "our DFT code", "known_error": "In our tests on over 100 crystals, our DFT code's and VASP's mean charges of an element differed by 0.01 e in the median, and by about 0.3 e at most, in perchlorates, where our DFT code's match a calculation with all the electrons."}, "notes": ["A Bader charge is not an oxidation state: in a salt it's usually smaller, and in an alloy it also counts how the atoms share the space.", "Our own script averages the atoms' charges, and gives any maximum of the density on a bond between two like atoms of a non-metal or metalloid to those atoms.", "The remaining notes are on the crystal's structure and ground state.", "The gap in r²SCAN is typically 20 to 30% too narrow, by our tests."], "values": {"mean_charges_e": {"Li": 0.89, "Zn": 0.67, "H": -0.61}, "mean_basin_volumes_Å3": {"Li": 3.7, "Zn": 14.9, "H": 11.1}}, "structure": {"cell": {"a": 9.915, "b": 5.861, "c": 4.588}, "sites": [["Li", "4a", 0, 0, 0], ["Li", "4c", 0.2171, 0.25, 0.491], ["Zn", "4c", 0.4043, 0.25, 0.9261], ["H", "4c", 0.0554, 0.25, 0.7378], ["H", "4c", 0.4065, 0.25, 0.2756], ["H", "8d", 0.1654, 0.5278, 0.2636]], "relaxed_in": "r²SCAN", "starting_structure": "a guess, made by putting other elements into another crystal's structure, and relaxing or resizing it with learned potentials"}, "ground_state": {"method": "r²SCAN", "program": "our DFT code", "energy_above_hull_meV_per_atom": 0, "magnetic_order": "none"}, "run_times": {"this_property": ["Our DFT code, r²SCAN single point with Bader charges (28 atoms, 144 k-points): 8 s on 16 vCPUs (Intel Xeon)."]}}